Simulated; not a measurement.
{"formula": "Cs2TiTa6O18", "space_group": "P-3m1", "property": "Bader charges", "method": {"name": "r²SCAN, with Bader's analysis of the density", "program": "our DFT code", "known_error": "In our tests on over 100 crystals, our DFT code's and VASP's mean charges of an element differed by 0.01 e in the median, and by about 0.3 e at most, in perchlorates, where our DFT code's match a calculation with all the electrons."}, "notes": ["Sites are numbered by element in the order of the structure's list, and are given only where an element's atoms differ by 0.05 e or more.", "A Bader charge is not an oxidation state: in a salt it's usually smaller, and in an alloy it also counts how the atoms share the space.", "Our own script averages the atoms' charges, and gives any maximum of the density on a bond between two like atoms of a non-metal or metalloid to those atoms.", "The values leave out spin–orbit coupling.", "The remaining notes are on the crystal's structure and ground state.", "In a wide-gap oxide of Ti, V, Nb, Ta, Mo or W, the gap in r²SCAN is typically 0 to 15% below the measured edge of absorption, by our tests."], "structure": {"cell": {"a": 7.544, "c": 8.227}, "sites": [["Cs", "2d", "1/3", "2/3", 0.1297], ["Ti", "1a", 0, 0, 0], ["Ta", "6i", 0.1677, 0.8323, 0.6507], ["O", "6i", 0.1221, 0.8779, 0.8634], ["O", "6i", 0.1417, 0.8583, 0.3984], ["O", "6i", 0.4496, 0.5504, 0.6621]], "relaxed_in": "r²SCAN", "starting_structure": "a guess, made by putting other elements into another crystal's structure, and relaxing or resizing it with learned potentials"}, "values": {"mean_charges_e": {"Cs": 0.92, "Ti": 2.43, "Ta": 3.01, "O": -1.24}, "charges_of_unlike_sites_e": {"O1": -1.18, "O2": -1.32, "O3": -1.22}, "mean_basin_volumes_Å3": {"Cs": 38.2, "Ti": 6.8, "Ta": 9.3, "O": 14.7}}, "ground_state": {"method": "r²SCAN", "program": "our DFT code", "energy_above_hull_meV_per_atom": 0, "magnetic_order": "none"}, "run_times": {"this_property": ["Our DFT code, r²SCAN single point with Bader charges (27 atoms, 5×5×5 k-mesh): 18 s on 16 vCPUs (Intel Xeon)."]}}